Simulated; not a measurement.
{"formula": "KAsP2S6", "space_group": "P2_1", "property": "band gap", "method": {"name": "HSE06, without phonons or spin–orbit coupling, but for the values that name the coupling", "program": "dft", "known_error": "In our tests on 150 semiconductors to which it gave 1 to 4 eV, HSE06 missed the measured gap by 0.3 eV on average, and was up to about 1 eV too narrow in ionic ones."}, "notes": ["Coordinates of k are in the reciprocal axes of the conventional cell."], "structure": {"cell": {"a": 6.462, "b": 7.776, "c": 9.672, "beta": 92.86}, "sites": [["K", "2a", 0.1819, 0, 0.0127], ["As", "2a", 0.3536, 0.3284, 0.4839], ["P", "2a", 0.1849, 0.705, 0.3288], ["P", "2a", 0.2993, 0.494, 0.1953], ["S", "2a", 0.0816, 0.2898, 0.7536], ["S", "2a", 0.0945, 0.3068, 0.2226], ["S", "2a", 0.1702, 0.5827, 0.521], ["S", "2a", 0.3418, 0.5872, 0.0101], ["S", "2a", 0.396, 0.9067, 0.3382], ["S", "2a", 0.4344, 0.9336, 0.6834]], "relaxed_in": "r²SCAN+rVV10", "starting_structure": "a guess, made by putting other elements into another crystal's structure, and relaxing or resizing it with learned potentials"}, "values": {"band_gap_eV": 3.17, "gap_type": "direct", "valence_top_at": "zone-boundary point k = (0.5, 0, 0)", "conduction_bottom_at": "zone-boundary point k = (0.5, 0, 0)", "least_direct_gap_eV": 3.17, "band_gap_with_spin_orbit_eV": 3.17}, "ground_state": {"method": "r²SCAN+rVV10", "program": "dft", "energy_above_hull_meV_per_atom": 0, "band_gap_eV": 2.49, "magnetic_order": "none"}, "notes_on_the_results": {"notes": ["Spin–orbit coupling doesn't change the gap in r²SCAN on this structure, and so is taken not to change HSE06's."]}, "run_times": {"this_property": ["HSE06 single point with band energies (20 atoms, 24 k-points, bands at 5 k-points): 31 s on 32 vCPUs (Intel Xeon).", "r²SCAN single point (20 atoms, 24 k-points): 10 s on 4 vCPUs (AMD EPYC).", "r²SCAN single point (20 atoms, 80 k-points): 6 s on 16 vCPUs (AMD EPYC).", "r²SCAN single point with band energies, 2 runs (20 atoms, 24 k-points): 6 s (bands at 17 k-points) and 23 s (bands at 73 k-points) on 16 vCPUs.", "r²SCAN+SOC single point with band energies (20 atoms, 24 k-points, with a search for the band edges over many further k-points): 2.7 min on 16 vCPUs (Intel Xeon).", "Together these used 69 vCPU-minutes.", "Of these, the runs added for a study of the band edges with spin–orbit coupling (methods run: r²SCAN, r²SCAN+SOC) used 53 vCPU-minutes.", "A calculation may also rest on runs that weren't added for it."]}}